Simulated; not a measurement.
{"material": "epitaxial BaO on Si(001), with 6 added O atoms", "what": "A dielectric film's permittivity, and the inverse capacitance of its ideal interface, calculated in r²SCAN+rVV10", "check_against_measurements": "Neither the interface capacitance nor the permittivity was checked against measurements on such a channel. On six capacitors the same method's interface capacitance failed its check, doing worse than guessing. So it is only this model interface's, and shouldn't be taken for a real device's.", "starting_cell": "A slab has 20 Å of the channel, at r²SCAN's lattice from VASP, under 17 Å of the insulator, in a cell of 59 Å² with vacuum on both sides. Hydrogen closes the channel's back, and one of its deep planes is held. The film's crystal is of the Fm-3m type, strained in the plane by -1.4%. The channel's top atoms form rows of dimers, with half a layer of Ba in their troughs, and the film begins and ends with a plane of its alkaline-earth oxide. The interface has no added oxygen, or one O on each atom of a dimer (four a cell), or one within each dimer too (six). Each was started at three shifts. r²SCAN in our DFT code (PAW, 500 eV) relaxed 9 slabs, to 0.04 eV/Å. The lowest sound one with each amount of oxygen is kept. This one is 0.8 eV above the lowest that was kept, in r²SCAN, with oxygen priced where Si and quartz coexist. The runs that made it aren't among those below.", "relaxation": "r²SCAN+rVV10 in our DFT code relaxed that cell again, to 0.01 eV/Å, on r²SCAN's lattice, at which it leaves the channel in slight tension (about 0.6% in Ge), with no spin and with only its lowest 3 Å held. No atom moved more than 0.33 Å. It wasn't searched for unstable modes.", "warnings": ["The channel is only about 2 to 3 nm thick, so it is a quantum well and not a wafer's inversion layer. The inverse capacitance includes the carriers' depth in it, and so depends on its thickness, on their sign and density, and on whether the interface holds them. In many such cells they spread through the whole well.", "The k-mesh is too coarse to resolve the subbands away from Γ, or any other valleys, and there is no spin–orbit coupling. Neither effect was tested."], "definitions": "The permittivity is along the film's normal. For a film of thickness t, 1/C per area is t/(ε ε₀) plus this one interface's inverse capacitance, and a capacitor's other interface adds its own. t counts from an arbitrary plane between the two sides, at the height 28.60 Å in the structure below, and each Å by which that plane is moved into the film adds 11.29/ε m²/F. A negative value only means that the film acts thinner than t. The added oxide thickness is the same quantity in Å of SiO₂. The channel's quantum capacitance is left out, and is a further term in series, which can be far larger.", "with_relaxed_ions": {"method": "r²SCAN+rVV10, on 4×4 k-points with 0.026 eV of Fermi–Dirac smearing. A charged sheet over the film draws in 3×10¹² electrons per cm², and the values come from a straight line through the potential's change in the film. The ions relax in its field, at 0 K, with the film free along its normal and in shear but clamped in its plane. Constant forces cancel those that the first relaxation left.", "program": "Our DFT code (PAW, 500 eV)", "known_error": "The inverse capacitance depends on the model by several m²/F. Two of CaF₂ on Si(111), with 20 and 30 Å of Si, differ by 3.2. Four of SiO₂ on Si(001), with different bonding, were nearly 5 apart in a trial, which missed our bar of 2.9. The permittivity's error is unknown here. In thicker, unstrained crystalline films on metals it was a median of 4% from measurements, but four of five above 30 were 18 to 110% too high.", "warnings": ["Some of these results are doubtful; see the notes after them."], "why_null": "The film is too thin or uneven for one permittivity, which varies by 89% in its middle. The inverse capacitance's own estimated error is 1.1 m²/F.", "errors_from_the_lines_bend_and_any_leak_alone": {"permittivity": 70.0, "inverse_capacitance_m2_per_F": 1.0}, "static_permittivity": null, "inverse_interface_capacitance_m2_per_F": null, "added_oxide_thickness_A": null, "notes_on_the_results": {"warnings": ["The gate stack's results may be inaccurate because the permittivity varies by 88.6% near the middle of the film. Use a thicker film of one material.", "So high a permittivity rests on a soft mode, and is very sensitive to the lattice and the temperature."]}}, "with_frozen_ions": {"method": "r²SCAN+rVV10, on 4×4 k-points with 0.026 eV of Fermi–Dirac smearing. A charged sheet over the film draws in 3×10¹² electrons per cm², and the values come from a straight line through the potential's change in the film. The ions are frozen.", "program": "Our DFT code (PAW, 500 eV)", "known_error": "The inverse capacitance depends on the model by several m²/F. Two of CaF₂ on Si(111), with 20 and 30 Å of Si, differ by 3.2. Four of SiO₂ on Si(001), with different bonding, were nearly 5 apart in a trial, which missed our bar of 2.9. The permittivity's error is unknown here. In thicker, unstrained crystalline films on metals it was 5% too high on average.", "warnings": ["Some of these results are doubtful; see the notes after them."], "errors_from_the_lines_bend_and_any_leak_alone": {"permittivity": 0.04, "inverse_capacitance_m2_per_F": 0.3}, "electronic_permittivity": 3.94, "inverse_interface_capacitance_m2_per_F": 11.7, "added_oxide_thickness_A": 4.0, "notes_on_the_results": {"warnings": ["The gate stack's results may be inaccurate because the permittivity varies by 1.0% near the middle of the film. Use a thicker film of one material."]}}, "structure": {"about": "As relaxed above.", "cell_in_the_plane_A": [[7.693, 0.0], [0.0, 7.693]], "symbols": "Si Si Si Si Si Si Si Si Si Si Si Si Si Si Si Si Si Si Si Si Si Si Si Si Si Si Si Si Si Si Si Si Si Si Si Si Si Si Si Si Si Si Si Si Si Si Si Si Si Si Si Si Si Si Si Si Si Si Si Si Si Si Si Si H H H H H H H H O O O O O O Ba Ba O Ba O Ba O Ba O Ba O O O O Ba Ba Ba Ba O Ba O Ba O Ba O Ba O O O O Ba Ba Ba Ba O Ba O Ba O Ba O Ba O O O O Ba Ba Ba Ba", "positions_A": "0.34 3.85 27.73; 0.34 0.00 27.73; 3.51 0.00 27.72; 3.51 3.85 27.72; -0.01 5.77 26.40; -0.01 1.92 26.40; 3.86 5.77 26.40; 3.86 1.92 26.40; 1.93 5.77 25.04; 1.93 1.92 25.04; 5.77 5.77 25.05; 5.77 1.92 25.05; 1.93 3.85 23.68; 1.93 0.00 23.68; 5.77 0.00 23.69; 5.77 3.85 23.69; 0.00 3.85 22.33; 0.00 0.00 22.33; 3.85 0.00 22.33; 3.85 3.85 22.33; 0.00 5.77 20.97; 0.00 1.92 20.97; 3.85 5.77 20.97; 3.85 1.92 20.97; 1.92 5.77 19.62; 1.92 1.92 19.62; 5.77 5.77 19.61; 5.77 1.92 19.61; 1.92 3.85 18.26; 1.92 0.00 18.26; 5.77 0.00 18.26; 5.77 3.85 18.26; 0.00 3.85 16.90; 0.00 0.00 16.90; 3.85 0.00 16.90; 3.85 3.85 16.90; 0.00 5.77 15.54; 0.00 1.92 15.54; 3.85 5.77 15.54; 3.85 1.92 15.54; 1.92 5.77 14.18; 1.92 1.92 14.18; 5.77 5.77 14.19; 5.77 1.92 14.19; 1.92 3.85 12.83; 1.92 0.00 12.83; 5.77 0.00 12.83; 5.77 3.85 12.83; 0.00 3.85 11.47; 0.00 0.00 11.47; 3.85 0.00 11.47; 3.85 3.85 11.47; 0.00 5.77 10.11; 0.00 1.92 10.11; 3.85 5.77 10.11; 3.85 1.92 10.11; 1.92 5.77 8.76; 1.92 1.92 8.76; 5.77 5.77 8.76; 5.77 1.92 8.76; 1.92 3.85 7.41; 1.92 0.00 7.41; 5.77 0.00 7.41; 5.77 3.85 7.41; 0.80 3.85 6.50; 3.05 3.85 6.50; 0.80 0.00 6.50; 3.05 0.00 6.50; 4.64 0.00 6.50; 6.90 0.00 6.50; 4.64 3.85 6.50; 6.90 3.85 6.50; 7.38 3.85 29.20; 7.38 0.00 29.20; 4.17 0.00 29.20; 4.17 3.85 29.20; 1.93 3.85 28.00; 1.93 0.00 28.00; 5.77 5.77 29.54; 5.77 1.92 29.54; 0.01 3.85 45.86; 1.93 5.77 46.03; 0.01 0.00 45.86; 1.93 1.92 46.03; 3.86 3.85 45.86; -1.91 5.77 46.03; 3.86 0.00 45.86; -1.91 1.92 46.03; 1.93 5.77 43.40; 1.93 1.92 43.40; -1.91 5.77 43.38; -1.91 1.92 43.38; 0.01 3.85 43.27; 0.01 0.00 43.27; 3.85 3.85 43.27; 3.85 0.00 43.27; 0.00 3.85 40.39; 1.93 5.77 40.47; 0.00 0.00 40.39; 1.93 1.92 40.47; 3.86 3.85 40.39; -1.91 5.77 40.48; 3.86 0.00 40.39; -1.91 1.92 40.48; 1.93 5.77 37.79; 1.93 1.92 37.79; -1.91 5.77 37.72; -1.91 1.92 37.72; -0.01 3.85 37.68; -0.01 0.00 37.68; 3.87 3.85 37.68; 3.87 0.00 37.68; 0.00 3.85 34.79; 1.93 5.77 34.97; 0.00 0.00 34.79; 1.93 1.92 34.97; 3.87 3.85 34.79; -1.91 5.77 34.82; 3.87 0.00 34.79; -1.91 1.92 34.82; 1.93 5.77 32.40; 1.93 1.92 32.40; -1.91 5.77 32.09; -1.91 1.92 32.09; 0.14 3.85 32.08; 0.14 0.00 32.08; 3.72 3.85 32.09; 3.72 0.00 32.09"}, "run_times": ["r²SCAN+rVV10 relaxation of the stack in our DFT code (128 atoms): 523 s on 16 vCPUs (AMD EPYC).", "r²SCAN+rVV10 gating of the stack with frozen ions in our DFT code (128 atoms): 735 s on 16 vCPUs (AMD EPYC).", "r²SCAN+rVV10 gating of the stack with relaxed ions in our DFT code (128 atoms): 1,606 s on 32 vCPUs (AMD EPYC)."]}